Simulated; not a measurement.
{"formula": "SrLaRh2O6", "space_group": "Pmn2_1", "property": "magnetic ground state among collinear orders", "method": {"name": "r²SCAN", "program": "dft", "known_error": "On oxides and halides that come out as metals without a U in our tests, it told rightly whether a magnet has a net moment or is an antiferromagnet in 25 of 44, and gave moments to 32 of 38 that have no magnetic order. Its competing phases and elements may have used any of our builds. Put on one zero, their energies agreed within 0.13 meV per atom in nine of ten, but about one magnetic run in fifty ended in another state."}, "notes": ["The moments are spins alone, and a site's is that within a sphere whose radius is about 0.4 of its atom's shortest bond.", "A label such as O1 counts that element's sites, in the structure's order.", "Without a U, r²SCAN can turn an insulating oxide or halide with moments into a metal.", "r²SCAN can give a metal moments that are too large, or that the real one lacks, and can choose the wrong order."], "caution": "Some of these results are doubtful; see the notes after them.", "structure": {"cell": {"a": 7.862, "b": 5.659, "c": 5.537}, "sites": [["Sr", "2a", 0, 0.2052, 0], ["La", "2a", 0, 0.7019, 0.4791], ["Rh", "4b", 0.2499, 0.2481, 0.4907], ["O", "2a", 0, 0.2779, 0.5689], ["O", "2a", 0, 0.7691, 0.9036], ["O", "4b", 0.2064, 0.9539, 0.2884], ["O", "4b", 0.2078, 0.4597, 0.1987]], "relaxed_in": "r²SCAN", "starting_structure": "a guess, made by putting other elements into another crystal's structure, and relaxing or resizing it with learned potentials"}, "values": {"magnetic_order": "ferromagnetic", "kind_of_order_is_decided_in_this_method": true, "net_moment_μB_per_formula_unit": 1.0, "magnetisation_T": 0.095, "site_moments_μB": {"Rh": 0.27, "O1": 0.07, "O2": 0.05, "O3": 0.05, "O4": 0.05}, "spin_polarisation_at_fermi_level_percent": -98, "whole_band_gap_of_the_insulating_spin_eV": 0.91, "list_of_orders": [{"order": "parallel spins", "energy_meV_per_magnetic_atom": 0}, {"order": "spins opposed in 1/4 of the Rh–Rh pairs at 3.94 Å, half at 3.97 Å and all at 5.66 Å", "energy_meV_per_magnetic_atom": 6.1}, {"order": "spins opposed in none of the Rh–Rh pairs at 3.94 Å, all at 3.97 Å and all at 5.66 Å", "energy_meV_per_magnetic_atom": 10.2}, {"order": "spins opposed in half of the Rh–Rh pairs at 3.94 Å, none at 3.97 Å and all at 5.66 Å", "energy_meV_per_magnetic_atom": 11.3}]}, "ground_state": {"method": "r²SCAN", "program": "dft", "energy_above_hull_meV_per_atom": 2}, "notes_on_the_results": {"notes": ["By their coarse meshes of k-points, the list's energies can be several meV off.", "The polarisation is averaged over about 0.1 eV, and is negative since it favours the minority spin.", "The pairs that O bridges at over 140° are Rh–O–Rh at 3.94 Å (151 to 153°) and 3.97 Å (154°).", "This is the lowest state found from 14 collinear starts. The list's distances and energies, per Rh, are from rougher runs with fewer k-points, on the structure relaxed from parallel spins. With the two compared states relaxed and with the full k-points, the best other state lies 4.1 meV per Rh higher. The list leaves out further states, from +11.6 up.", "It is a half-metal, with its gap in the majority spin."]}}